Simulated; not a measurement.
{"series": "Adsorption of the hydrides of Si, P, S and Cl on Si(100)-(2×1), with one OH and one H on each dimer, and every OH on the same side of the row, beyond DFT", "what_changes": "the element", "about": "These values are gathered from the members' own records, and the series may have further members that aren't given here. A pair of members is compared in the methods that have both. The methods disagree on it if two put it in opposite orders, each by more than any stated margin, and it's otherwise too close to tell if one is within that margin. Signs are counted likewise. A percentage is null where the mean size is within the margin. Agreement between methods doesn't show that they're right.", "quantities": [{"quantity": "adsorption energy, in eV", "methods_and_checks": ["Plane-wave PAW DFT, with one adsorbate in a periodic slab's cell. A learned potential proposed the poses, r²SCAN+rVV10 relaxed the best, and the other functionals took its lowest structure, which they relaxed again on metals and left as it was elsewhere, so another form may be lower in them. Each value is for the lowest structure found in which the adsorbate stays whole, counted from the clean slab and the free adsorbate, and is negative for binding. A member that reacted in every start, or in effect in its lowest structure, is missing. Reactions weren't searched for and no barrier was calculated, so a member with no remark on a lower product may be only metastable too. Members can also differ in their cell, as each one's coverage shows, and unlike surfaces in their slab's thickness and in how fully they're ended. The methods beyond DFT are single points on r²SCAN+rVV10's structures. The RPA takes the whole slab and PBEsol's orbitals, and rSE adds renormalised single excitations. A CCSD(T)-corrected value is RPA+rSE's on the slab, or failing that r²SCAN+rVV10's, plus CCSD(T)'s difference from it on a capped cluster."], "members": [{"member": "SiH4", "note": "0.8 per nm²; no bond to the surface; counted from a metastable form of the clean slab; in r²SCAN+rVV10 its class is unchecked against measurements; in CCSD(T) its class is unchecked against measurements", "CCSD(T)-corrected": -0.25, "RPA+rSE": -0.28, "RPA": -0.18, "r²SCAN+rVV10": -0.26, "rev-vdW-DF2": -0.25, "RPBE-D3": -0.22, "HSE06-D3": -0.33, "ωB97M-V": -0.32}, {"member": "PH3", "note": "0.8 per nm²; no bond to the surface; counted from a metastable form of the clean slab; in r²SCAN+rVV10 its class is unchecked against measurements; in CCSD(T) its class is unchecked against measurements", "CCSD(T)-corrected": -0.31, "RPA+rSE": -0.34, "RPA": -0.24, "r²SCAN+rVV10": -0.32, "rev-vdW-DF2": -0.33, "RPBE-D3": -0.29, "HSE06-D3": -0.39, "ωB97M-V": -0.31}, {"member": "H2S", "note": "0.8 per nm²; hydrogen-bonded; counted from a metastable form of the clean slab; in r²SCAN+rVV10 its class is unchecked against measurements; in CCSD(T) its class is unchecked against measurements", "CCSD(T)-corrected": -0.38, "RPA+rSE": -0.42, "RPA": -0.29, "r²SCAN+rVV10": -0.42, "rev-vdW-DF2": -0.42, "RPBE-D3": -0.39, "HSE06-D3": -0.47, "ωB97M-V": -0.37}, {"member": "HCl", "note": "0.8 per nm²; hydrogen-bonded; counted from a metastable form of the clean slab; in r²SCAN+rVV10 its class is unchecked against measurements; in CCSD(T) its class is unchecked against measurements", "CCSD(T)-corrected": -0.43, "RPA+rSE": -0.47, "RPA": -0.34, "r²SCAN+rVV10": -0.53, "rev-vdW-DF2": -0.52, "RPBE-D3": -0.44, "HSE06-D3": -0.54, "ωB97M-V": -0.46}], "agreement": {"margin": 0.05, "all methods": {"on_each_member's_sign": {"agree": 4, "disagree": 0}, "on_each_pair's_order": {"agree": 2, "disagree": 0, "too_close_to_tell": 4}}, "RPA+rSE against CCSD(T)-corrected": {"on_each_member's_sign": {"agree": 4, "disagree": 0}, "on_each_pair's_order": {"agree": 5, "disagree": 0, "too_close_to_tell": 1}, "mean_difference": -0.035, "mean_absolute_difference_as_percent_of_the_mean_size": 10.2, "mean_absolute_difference_in_changes_between_members_as_percent_of_their_mean_size": 6.6}, "RPA against CCSD(T)-corrected": {"on_each_member's_sign": {"agree": 4, "disagree": 0}, "on_each_pair's_order": {"agree": 4, "disagree": 0, "too_close_to_tell": 2}, "mean_difference": 0.08, "mean_absolute_difference_as_percent_of_the_mean_size": 23.4, "mean_absolute_difference_in_changes_between_members_as_percent_of_their_mean_size": 13.1}, "r²SCAN+rVV10 against CCSD(T)-corrected": {"on_each_member's_sign": {"agree": 4, "disagree": 0}, "on_each_pair's_order": {"agree": 5, "disagree": 0, "too_close_to_tell": 1}, "mean_difference": -0.04, "mean_absolute_difference_as_percent_of_the_mean_size": 11.7, "mean_absolute_difference_in_changes_between_members_as_percent_of_their_mean_size": 49.2}, "rev-vdW-DF2 against CCSD(T)-corrected": {"on_each_member's_sign": {"agree": 4, "disagree": 0}, "on_each_pair's_order": {"agree": 5, "disagree": 0, "too_close_to_tell": 1}, "mean_difference": -0.0375, "mean_absolute_difference_as_percent_of_the_mean_size": 10.9, "mean_absolute_difference_in_changes_between_members_as_percent_of_their_mean_size": 47.5}, "RPBE-D3 against CCSD(T)-corrected": {"on_each_member's_sign": {"agree": 4, "disagree": 0}, "on_each_pair's_order": {"agree": 5, "disagree": 0, "too_close_to_tell": 1}, "mean_difference": 0.0075, "mean_absolute_difference_as_percent_of_the_mean_size": 5.1, "mean_absolute_difference_in_changes_between_members_as_percent_of_their_mean_size": 24.6}, "HSE06-D3 against CCSD(T)-corrected": {"on_each_member's_sign": {"agree": 4, "disagree": 0}, "on_each_pair's_order": {"agree": 5, "disagree": 0, "too_close_to_tell": 1}, "mean_difference": -0.09, "mean_absolute_difference_as_percent_of_the_mean_size": 26.3, "mean_absolute_difference_in_changes_between_members_as_percent_of_their_mean_size": 16.4}, "ωB97M-V against CCSD(T)-corrected": {"on_each_member's_sign": {"agree": 4, "disagree": 0}, "on_each_pair's_order": {"agree": 3, "disagree": 0, "too_close_to_tell": 3}, "mean_difference": -0.0225, "mean_absolute_difference_as_percent_of_the_mean_size": 8.0, "mean_absolute_difference_in_changes_between_members_as_percent_of_their_mean_size": 44.3}}}]}